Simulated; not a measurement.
{"series": "Adsorption of the monoaminosilanes on Si(100)-(2×1), with one H on each dimer atom", "what_changes": "the amino group", "about": "These values are gathered from the members' own records, and the series may have further members that aren't given here. A pair of members is compared in the methods that have both. The methods disagree on it if two put it in opposite orders, each by more than any stated margin, and it's otherwise too close to tell if one is within that margin. Signs are counted likewise. A percentage is null where the mean size is within the margin. Agreement between methods doesn't show that they're right.", "quantities": [{"quantity": "adsorption energy, in eV", "methods_and_checks": ["Plane-wave PAW DFT, with one adsorbate in a periodic slab's cell. A learned potential proposed the poses, r²SCAN+rVV10 relaxed the best, and the other functionals took its lowest structure, which they relaxed again on metals and left as it was elsewhere, so another form may be lower in them. Each value is for the lowest structure found in which the adsorbate stays whole, counted from the clean slab and the free adsorbate, and is negative for binding. A member that reacted in every start, or in effect in its lowest structure, is missing. Reactions weren't searched for and no barrier was calculated, so a member with no remark on a lower product may be only metastable too. Members can also differ in their cell, as each one's coverage shows, and unlike surfaces in their slab's thickness and in how fully they're ended."], "members": [{"member": "SiH3(NMe2)", "note": "0.8 per nm²; no bond to the surface; its class is unchecked against measurements", "r²SCAN+rVV10": -0.35, "rev-vdW-DF2": -0.36, "RPBE-D3": -0.33, "HSE06-D3": -0.49, "ωB97M-V": -0.46}, {"member": "SiH3(NEt2)", "note": "0.8 per nm²; no bond to the surface; its class is unchecked against measurements", "r²SCAN+rVV10": -0.44, "rev-vdW-DF2": -0.43, "RPBE-D3": -0.39, "HSE06-D3": -0.59, "ωB97M-V": -0.59}, {"member": "SiH3(NiPr2)", "note": "0.8 per nm²; no bond to the surface; its class is unchecked against measurements", "r²SCAN+rVV10": -0.44, "rev-vdW-DF2": -0.45, "RPBE-D3": -0.4, "HSE06-D3": -0.58, "ωB97M-V": -0.57}, {"member": "SiH3(NSi2H6)", "note": "0.8 per nm²; no bond to the surface; its class is unchecked against measurements", "r²SCAN+rVV10": -0.42, "rev-vdW-DF2": -0.44, "RPBE-D3": -0.4, "HSE06-D3": -0.64, "ωB97M-V": -0.58}], "agreement": {"margin": 0.05, "all methods": {"on_each_member's_sign": {"agree": 4, "disagree": 0}, "on_each_pair's_order": {"agree": 3, "disagree": 0, "too_close_to_tell": 3}}, "rev-vdW-DF2 against r²SCAN+rVV10": {"on_each_member's_sign": {"agree": 4, "disagree": 0}, "on_each_pair's_order": {"agree": 3, "disagree": 0, "too_close_to_tell": 3}, "mean_difference": -0.0075, "mean_absolute_difference_as_percent_of_the_mean_size": 3.0, "mean_absolute_difference_in_changes_between_members_as_percent_of_their_mean_size": null}, "RPBE-D3 against r²SCAN+rVV10": {"on_each_member's_sign": {"agree": 4, "disagree": 0}, "on_each_pair's_order": {"agree": 3, "disagree": 0, "too_close_to_tell": 3}, "mean_difference": 0.0325, "mean_absolute_difference_as_percent_of_the_mean_size": 7.9, "mean_absolute_difference_in_changes_between_members_as_percent_of_their_mean_size": null}, "HSE06-D3 against r²SCAN+rVV10": {"on_each_member's_sign": {"agree": 4, "disagree": 0}, "on_each_pair's_order": {"agree": 3, "disagree": 0, "too_close_to_tell": 3}, "mean_difference": -0.162, "mean_absolute_difference_as_percent_of_the_mean_size": 39.4, "mean_absolute_difference_in_changes_between_members_as_percent_of_their_mean_size": null}, "ωB97M-V against r²SCAN+rVV10": {"on_each_member's_sign": {"agree": 4, "disagree": 0}, "on_each_pair's_order": {"agree": 3, "disagree": 0, "too_close_to_tell": 3}, "mean_difference": -0.137, "mean_absolute_difference_as_percent_of_the_mean_size": 33.3, "mean_absolute_difference_in_changes_between_members_as_percent_of_their_mean_size": null}}}]}